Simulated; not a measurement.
{"material": "P-6m2 MoP(10-10) on I-43d Bi₄Ge₃O₁₂(100)", "family": "metals on semiconductors and insulators", "design": {"substrate": "Bi4Ge3O12", "film": "MoP", "fit": 1}, "method": "One abrupt interface between two stoichiometric slabs in vacuum, at 0 K, with the film strained to the substrate. Indices are on the axes of each space group's standard setting. Each crystal was relaxed beforehand in r²SCAN+rVV10 in VASP. The learned potential PET-MAD ranked its faces and endings, and with D3 chose the arrangement, and but for magnetic metals and some other magnets set the film's thinning and inner displacements and each slab's far face, which DFT holds as they are. r²SCAN+rVV10 in our DFT code (PAW, 480 eV, dipole correction) relaxed up to 6 Å on each side of the interface, and the same atoms of each slab alone, for up to three pairs of endings. The values are those of the pair with the highest work of separation less the cost of its two cuts, which is the potential's less what the bare slabs gain in DFT. Band edges are those of the unstrained bulk crystals in HSE06, plus any spin–orbit shift from r²SCAN in VASP, lined up by the atoms' potentials in each slab's middle, and followed to the interface along any field there.", "check_against_measurements": {"summary": "The barriers were compared with published measurements on 249 pairs, whatever face was measured and with a pair's two barriers related by its measured gap, and were 0.45 eV off for electrons and 0.53 for holes (root mean square), with the largest misses on wide gaps. Their differences between two substrates under one metal beat predicting none, though for electrons only narrowly without the gaps of over 5 eV, but those between two metals on one substrate didn't: they were 0.44 eV off against 0.38, though 70% of those measured at 0.2 eV or more had the right sign. The works were compared with those of 62 pairs, mostly from liquid drops on ceramics or glass and then raised by 28% (the median by which the solid metals' calculated surface energies exceed their liquids' measured surface tensions), and were 0.76 J/m² too high on average, most of all on nitrides, SiC and diamond, and their differences were worse than predicting none (1.04 against 0.54 J/m²). The dipole is unchecked. Where two metals' barriers were calculated to differ by 0.65 eV or more, the measured difference was typically a third of that, so a ranking of metals is the calculation's, and may not hold in real contacts. The 25 electron barriers that were calculated at 0.6 eV or less, with 1.5 eV or more for holes, were 0.5 eV too low on average. About a fifth of the library was added after this comparison: most of its magnets, ordered alloys and semimetals, every crystal of over 24 atoms, and those with Pr, Nd or a noble gas. Eleven electron barriers with those metals, seven of them Cr's, were then 0.77 eV off, or 0.43 without Cr on BN, which was 2.2 eV too low. Three more were stopped unfinished.", "properties": {"electron barrier": {"bar": "missed, with an error in a change of substrate of 0.63 eV, against a bar of 0.40 and 1.31 for predicting no change", "least_change_taken_as_resolved": "0.65 eV"}, "hole barrier": {"bar": "missed, with an error in a change of substrate of 0.80 eV, against a bar of 0.40 and 1.71 for predicting no change", "least_change_taken_as_resolved": "0.8 eV"}}, "failed": {"a barrier's change between two metals on one substrate": "an error of 0.44 eV, against a bar of 0.40 and 0.38 for predicting no change", "work of separation": "an error in a change of 1.04 J/m², against a bar of 0.45 and 0.54 for predicting no change"}}, "warnings": ["Only those faces of Bi₄Ge₃O₁₂ that have small cells were tried, so it may have one of lower energy.", "Nothing tests how far the two crystals would react in time, or whether this interface could be grown. Other faces, endings or oxygen contents can give very different values."], "caution": "Some of these results are doubtful; see the notes after them.", "substrate": {"formula": "Bi4Ge3O12", "space_group": "I-43d", "lattice_lengths_A": [10.468, 10.468, 10.468], "face": "(100)", "cells_in_the_ending": 1, "outer_planes_before_relaxing": "O, Ge at 1.3 Å, O₂ at 1.7 Å, Bi₂O₂ at 2.1 Å (the cut goes through a plane of GeO₄, and leaves it partly filled, with O)", "on_the_relaxed_bare_face": "each element's outermost atom lies at a depth of 0.0 Å for O, 1.2 Å for Ge and 1.4 Å for Bi", "r2scan_rvv10_gap_without_spin_orbit_coupling_eV": 4.15, "spin_orbit_coupling_included": true, "bare_ionisation_energy_eV": 7.93}, "film": {"formula": "MoP", "space_group": "P-6m2", "lattice_lengths_A": [3.229, 3.229, 3.18], "face": "(10-10)", "cells_in_the_ending": 1, "outer_planes_before_relaxing": "P, Mo at 0.9 Å, P at 2.8 Å", "on_the_relaxed_bare_face": "each element's outermost atom lies at a depth of 0.0 Å for P and 1.0 Å for Mo", "note": "The lattice lengths are the unstrained crystal's, and the bare levels the strained film's.", "bare_work_function_eV": 5.47}, "fit": "10 cells of MoP(10-10) on 1 of Bi₄Ge₃O₁₂(100), with [1-211] along [001], in 109.6 Å² and 233 atoms; the film is strained by +4.1% and +2.5% in the plane and −2.1% along its normal", "values": {"hole_barrier_eV": 2.71, "work_of_separation_J_per_m2": 0.89, "shortest_distance_across_A": 1.65, "interface_dipole_eV": 0.25}, "standard_errors": {}, "definitions": {"hole_barrier_eV": "The Fermi level less the substrate's valence edge.", "work_of_separation_J_per_m2": "The energy to part the interface into two relaxed slabs, with the film still strained.", "shortest_distance_across_A": "The shortest distance between an atom of the substrate and one of the film.", "interface_dipole_eV": "How far joining raises the film's levels against the substrate's, from where a common vacuum level puts them."}, "search": ["the learned potential PET-MAD, with D3's dispersion, relaxed 32 placings, and has a work of separation of 1.12 J/m² for this one", "Bi₄Ge₃O₁₂ ends, before relaxing and in one cell of its face, in O, Ge at 1.3 Å, O₂ at 1.7 Å, Bi₂O₂ at 2.1 Å (the cut goes through a plane of GeO₄, and leaves it partly filled, with O)", "MoP ends, before relaxing and in one cell of its face, in P, Mo at 0.9 Å, P at 2.8 Å"], "bonding": "shortest distance across 1.65 Å (P–O, the film's atom first); contacts within 1.17 times their covalent radii and 0.7 Å of both atoms' shortest: P–O 2.7 per nm² at 1.65–1.68 Å, P–Ge 0.9 per nm² at 2.26 Å, P–Bi 0.9 per nm² at 2.74 Å", "structure": {"cell_A": [[10.468, 0.0, 0.0], [0.0, 10.468, 0.0], [0.0, 0.0, 48.0]], "symbols": "O Ge O O O O Bi Bi Ge O O O Bi Bi O O O O Ge Ge O O O O Bi Bi Ge O O O O Bi Bi O O O O Ge Ge O O O O Bi Bi Ge O O O O Bi Bi O O O O Ge Ge O O O O Bi Bi Ge O O O O Bi Bi O O O O Ge Ge O O O O Bi Bi Ge O O O O Bi Bi O O O O Ge Ge O O O O Bi Bi Ge O O O O Bi Bi O O O O Ge Ge O O O O Bi Bi Ge O O O Bi Bi O O O O Ge O Mo P Mo P Mo P Mo P Mo P Mo P Mo P Mo P Mo P Mo P Mo P Mo P Mo P Mo P Mo P Mo P Mo P Mo P Mo P Mo P Mo P Mo P Mo P Mo P Mo P Mo P Mo P Mo P Mo P Mo P Mo P Mo P Mo P Mo P Mo P Mo P Mo P Mo P Mo P Mo P Mo P Mo P Mo P Mo P Mo P Mo P Mo P Mo P Mo P Mo P", "substrate_atoms": 133, "positions_from_the_learned_potential_A": [[9.67, 2.54, 7.42], [9.35, 2.39, 9.01], [1.53, 1.19, 10.01], [3.26, 8.94, 9.57], [7.12, 9.29, 10.48], [8.3, 1.27, 9.81], [9.12, 9.41, 10.05], [6.04, 0.76, 10.06], [2.52, 10.26, 10.44], [10.04, 3.36, 10.31], [5.94, 2.96, 10.39], [9.26, 7.38, 10.7], [1.59, 3.17, 10.99], [3.13, 7.12, 11.05], [4.11, 5.18, 10.78], [1.28, 5.75, 11.04], [1.41, 9.27, 11.41], [3.94, 0.55, 11.26], [10.34, 6.53, 11.75], [5.18, 4.01, 11.52], [9.27, 10.02, 12.09], [6.51, 0.93, 12.18], [9.12, 5.56, 12.59], [6.5, 4.78, 12.45], [7.01, 6.95, 12.56], [8.54, 3.48, 12.55], [7.82, 0.04, 12.96], [0.58, 7.41, 13.11], [4.26, 3.14, 12.81], [0.4, 3.26, 12.9], [4.77, 7.24, 12.9], [4.32, 0.97, 13.35], [0.82, 9.57, 13.44], [2.17, 1.36, 13.42], [2.98, 9.21, 13.68], [7.2, 9.11, 13.84], [8.5, 1.34, 13.93], [3.91, 7.88, 14.3], [1.31, 2.62, 14.29], [7.11, 6.54, 14.68], [8.59, 3.93, 14.68], [2.21, 3.93, 15.02], [3.02, 6.54, 15.02], [4.36, 4.36, 15.16], [0.88, 6.11, 15.16], [7.85, 5.23, 15.59], [4.83, 8.59, 15.59], [0.4, 1.87, 15.59], [0.74, 8.25, 15.59], [4.49, 2.21, 15.59], [6.97, 8.73, 16.02], [8.73, 1.74, 16.02], [9.16, 10.07, 16.16], [6.54, 0.4, 16.16], [6.54, 4.49, 16.5], [9.16, 5.98, 16.5], [5.23, 1.31, 16.9], [0.0, 9.16, 16.9], [3.93, 4.49, 17.3], [1.31, 5.98, 17.3], [3.93, 0.4, 17.64], [1.31, 10.07, 17.64], [1.74, 1.74, 17.78], [3.49, 8.73, 17.78], [2.62, 5.23, 18.21], [5.98, 2.21, 18.21], [9.73, 8.25, 18.21], [5.64, 8.59, 18.21], [10.07, 1.87, 18.21], [9.59, 6.11, 18.64], [6.11, 4.36, 18.64], [7.45, 6.54, 18.77], [8.25, 3.93, 18.77], [1.87, 3.93, 19.11], [3.36, 6.54, 19.11], [9.16, 2.62, 19.52], [6.54, 7.85, 19.52], [1.87, 1.31, 19.92], [3.36, 9.16, 19.92], [7.45, 9.16, 20.26], [8.25, 1.31, 20.26], [9.59, 9.59, 20.39], [6.11, 0.88, 20.39], [2.62, 10.47, 20.82], [10.07, 3.36, 20.82], [5.64, 7.11, 20.82], [5.98, 3.02, 20.82], [9.73, 7.45, 20.82], [1.74, 3.49, 21.26], [3.49, 6.97, 21.26], [3.93, 4.83, 21.39], [1.31, 5.64, 21.39], [1.27, 9.75, 21.66], [3.89, 0.79, 21.74], [0.01, 6.55, 22.14], [5.23, 3.91, 22.1], [9.14, 9.76, 22.56], [6.52, 0.66, 22.58], [9.09, 5.71, 22.87], [6.41, 4.81, 23.04], [7.11, 6.94, 23.09], [8.82, 3.46, 22.94], [7.86, 0.1, 23.62], [0.75, 7.44, 23.43], [4.5, 3.1, 23.49], [0.49, 3.58, 23.36], [4.78, 6.83, 23.72], [4.3, 0.82, 23.84], [0.73, 9.56, 23.76], [2.2, 1.43, 24.16], [3.05, 9.11, 23.66], [7.47, 8.89, 24.3], [9.07, 1.44, 24.02], [3.87, 8.02, 24.73], [1.44, 2.9, 24.7], [7.07, 6.42, 25.39], [8.3, 3.86, 25.13], [2.55, 4.24, 25.14], [3.28, 6.7, 25.76], [4.63, 4.89, 25.01], [1.29, 6.02, 26.24], [7.8, 5.09, 26.23], [4.75, 9.18, 25.65], [0.44, 2.77, 26.09], [0.94, 8.15, 26.04], [6.76, 9.28, 26.29], [8.94, 1.85, 26.22], [9.8, 10.31, 26.03], [7.0, 0.67, 25.28], [6.5, 4.31, 27.24], [9.22, 5.34, 27.31], [10.46, 9.15, 27.11], [8.89, 8.24, 27.51], [5.22, 2.07, 40.58], [6.27, 4.16, 39.99], [6.8, 2.6, 38.08], [7.85, 4.69, 37.19], [5.24, 2.07, 35.34], [6.29, 4.16, 34.44], [6.8, 2.59, 32.61], [7.85, 4.67, 31.74], [8.39, 3.09, 29.97], [6.35, 4.2, 28.92], [2.08, 1.02, 40.58], [3.13, 3.12, 39.99], [3.66, 1.55, 38.08], [4.71, 3.64, 37.19], [2.1, 1.02, 35.34], [3.15, 3.12, 34.44], [3.67, 1.56, 32.59], [4.72, 3.64, 31.68], [5.24, 2.06, 29.9], [3.14, 3.16, 28.93], [9.41, 10.44, 40.58], [10.46, 2.07, 39.99], [0.52, 0.5, 38.08], [1.57, 2.6, 37.19], [9.43, 10.45, 35.34], [0.01, 2.07, 34.44], [0.53, 0.51, 32.62], [1.58, 2.6, 31.71], [2.12, 1.06, 29.94], [10.46, 2.05, 29.0], [6.27, 9.4, 40.58], [7.32, 1.02, 39.99], [7.85, 9.93, 38.08], [8.9, 1.55, 37.19], [6.28, 9.4, 35.34], [7.33, 1.02, 34.44], [7.85, 9.93, 32.62], [8.89, 1.56, 31.77], [9.4, 0.01, 30.03], [7.34, 0.99, 28.93], [4.18, 5.21, 40.58], [5.22, 7.3, 39.99], [5.76, 5.74, 38.08], [6.8, 7.83, 37.19], [4.19, 5.21, 35.34], [5.24, 7.3, 34.44], [5.76, 5.73, 32.61], [6.8, 7.84, 31.75], [7.31, 6.27, 30.0], [5.26, 7.28, 28.89], [1.04, 4.16, 40.58], [2.08, 6.26, 39.99], [2.62, 4.69, 38.08], [3.66, 6.78, 37.19], [1.05, 4.17, 35.34], [2.1, 6.26, 34.44], [2.63, 4.69, 32.6], [3.68, 6.78, 31.69], [4.21, 5.21, 29.9], [2.08, 6.24, 28.89], [8.36, 3.12, 40.58], [9.41, 5.21, 39.99], [9.94, 3.64, 38.08], [0.52, 5.74, 37.19], [8.38, 3.12, 35.34], [9.43, 5.21, 34.44], [9.95, 3.64, 32.62], [0.55, 5.7, 31.75], [1.03, 4.15, 29.93], [9.35, 5.23, 28.98], [3.13, 8.35, 40.58], [4.18, 10.44, 39.99], [4.71, 8.88, 38.08], [5.76, 0.5, 37.19], [3.14, 8.35, 35.34], [4.19, 10.44, 34.44], [4.71, 8.87, 32.6], [5.76, 0.51, 31.7], [6.28, 9.39, 29.95], [4.2, 10.44, 28.98], [10.46, 7.3, 40.58], [1.04, 9.4, 39.99], [1.57, 7.83, 38.08], [2.62, 9.92, 37.19], [0.0, 7.31, 35.34], [1.05, 9.4, 34.44], [1.59, 7.82, 32.61], [2.64, 9.93, 31.71], [3.18, 8.35, 29.92], [1.02, 9.42, 29.11], [7.32, 6.26, 40.58], [8.36, 8.35, 39.99], [8.9, 6.79, 38.08], [9.95, 8.88, 37.19], [7.33, 6.26, 35.34], [8.38, 8.35, 34.44], [8.9, 6.77, 32.63], [9.95, 8.87, 31.79], [0.04, 7.26, 30.04], [8.45, 8.29, 29.11]], "relaxed_positions_A": [[9.67, 2.54, 7.42], [9.35, 2.39, 9.01], [1.53, 1.19, 10.01], [3.26, 8.94, 9.57], [7.12, 9.29, 10.48], [8.3, 1.27, 9.81], [9.12, 9.41, 10.05], [6.04, 0.76, 10.06], [2.52, 10.26, 10.44], [10.04, 3.36, 10.31], [5.94, 2.96, 10.39], [9.26, 7.38, 10.7], [1.59, 3.17, 10.99], [3.13, 7.12, 11.05], [4.11, 5.18, 10.78], [1.28, 5.75, 11.04], [1.41, 9.27, 11.41], [3.94, 0.55, 11.26], [10.34, 6.53, 11.75], [5.18, 4.01, 11.52], [9.27, 10.02, 12.09], [6.51, 0.93, 12.18], [9.12, 5.56, 12.59], [6.5, 4.78, 12.45], [7.01, 6.95, 12.56], [8.54, 3.48, 12.55], [7.82, 0.04, 12.96], [0.58, 7.41, 13.11], [4.26, 3.14, 12.81], [0.4, 3.26, 12.9], [4.77, 7.24, 12.9], [4.32, 0.97, 13.35], [0.82, 9.57, 13.44], [2.17, 1.36, 13.42], [2.98, 9.21, 13.68], [7.2, 9.11, 13.84], [8.5, 1.34, 13.93], [3.91, 7.88, 14.3], [1.31, 2.62, 14.29], [7.11, 6.54, 14.68], [8.59, 3.93, 14.68], [2.21, 3.93, 15.02], [3.02, 6.54, 15.02], [4.36, 4.36, 15.16], [0.88, 6.11, 15.16], [7.85, 5.23, 15.59], [4.83, 8.59, 15.59], [0.4, 1.87, 15.59], [0.74, 8.25, 15.59], [4.49, 2.21, 15.59], [6.97, 8.73, 16.02], [8.73, 1.74, 16.02], [9.16, 10.07, 16.16], [6.54, 0.4, 16.16], [6.54, 4.49, 16.5], [9.16, 5.98, 16.5], [5.23, 1.31, 16.9], [0.0, 9.16, 16.9], [3.93, 4.49, 17.3], [1.31, 5.98, 17.3], [3.93, 0.4, 17.64], [1.31, 10.07, 17.64], [1.74, 1.74, 17.78], [3.49, 8.73, 17.78], [2.62, 5.23, 18.21], [5.98, 2.21, 18.21], [9.73, 8.25, 18.21], [5.64, 8.59, 18.21], [10.07, 1.87, 18.21], [9.59, 6.11, 18.64], [6.11, 4.36, 18.64], [7.45, 6.54, 18.77], [8.25, 3.93, 18.77], [1.87, 3.93, 19.11], [3.36, 6.54, 19.11], [9.16, 2.62, 19.52], [6.54, 7.85, 19.52], [1.87, 1.31, 19.92], [3.36, 9.16, 19.92], [7.45, 9.16, 20.26], [8.25, 1.31, 20.26], [9.59, 9.59, 20.39], [6.11, 0.88, 20.39], [2.62, 10.47, 20.82], [10.07, 3.36, 20.82], [5.64, 7.11, 20.82], [5.98, 3.02, 20.82], [9.73, 7.45, 20.82], [1.74, 3.49, 21.26], [3.49, 6.97, 21.26], [3.93, 4.83, 21.39], [1.31, 5.64, 21.39], [1.26, 9.75, 21.65], [3.9, 0.79, 21.74], [0.01, 6.55, 22.14], [5.23, 3.92, 22.11], [9.15, 9.77, 22.53], [6.52, 0.64, 22.56], [9.09, 5.7, 22.85], [6.43, 4.81, 23.02], [7.12, 6.92, 23.12], [8.8, 3.45, 22.95], [7.86, 0.1, 23.61], [0.74, 7.44, 23.43], [4.51, 3.09, 23.49], [0.46, 3.58, 23.35], [4.76, 6.8, 23.68], [4.3, 0.82, 23.85], [0.73, 9.56, 23.76], [2.19, 1.43, 24.1], [3.04, 9.11, 23.63], [7.52, 8.89, 24.31], [9.07, 1.44, 24.02], [3.87, 8.0, 24.69], [1.43, 2.89, 24.68], [7.07, 6.42, 25.36], [8.31, 3.86, 25.12], [2.55, 4.23, 25.11], [3.27, 6.69, 25.73], [4.59, 4.88, 25.03], [1.27, 6.03, 26.28], [7.8, 5.1, 26.22], [4.78, 9.17, 25.58], [0.45, 2.73, 26.08], [0.95, 8.15, 26.03], [6.77, 9.29, 26.29], [8.95, 1.84, 26.23], [9.84, 10.33, 25.98], [6.97, 0.68, 25.25], [6.5, 4.31, 27.24], [9.23, 5.35, 27.29], [10.48, 9.17, 27.1], [8.88, 8.29, 27.49], [5.22, 2.08, 40.59], [6.27, 4.18, 40.0], [6.8, 2.61, 38.09], [7.85, 4.7, 37.21], [5.24, 2.08, 35.36], [6.29, 4.18, 34.46], [6.79, 2.6, 32.62], [7.86, 4.68, 31.74], [8.38, 3.12, 29.96], [6.36, 4.22, 28.9], [2.08, 1.04, 40.59], [3.13, 3.13, 40.0], [3.66, 1.56, 38.09], [4.71, 3.65, 37.21], [2.1, 1.04, 35.36], [3.15, 3.13, 34.46], [3.68, 1.56, 32.61], [4.72, 3.66, 31.68], [5.23, 2.08, 29.88], [3.13, 3.18, 28.9], [9.41, 10.46, 40.59], [10.46, 2.08, 40.0], [0.52, 0.52, 38.09], [1.57, 2.61, 37.21], [9.43, 10.46, 35.36], [0.01, 2.08, 34.46], [0.53, 0.52, 32.64], [1.58, 2.61, 31.74], [2.12, 1.08, 29.93], [10.45, 2.04, 29.0], [6.27, 9.41, 40.59], [7.32, 1.04, 40.0], [7.85, 9.94, 38.09], [8.9, 1.56, 37.21], [6.29, 9.41, 35.36], [7.33, 1.04, 34.46], [7.84, 9.94, 32.64], [8.89, 1.57, 31.79], [9.39, 0.03, 30.03], [7.35, 0.98, 28.93], [4.18, 5.22, 40.59], [5.23, 7.32, 40.0], [5.76, 5.75, 38.09], [6.81, 7.84, 37.21], [4.19, 5.22, 35.36], [5.24, 7.32, 34.46], [5.76, 5.75, 32.62], [6.8, 7.85, 31.77], [7.31, 6.28, 29.98], [5.24, 7.32, 28.86], [1.04, 4.18, 40.59], [2.09, 6.27, 40.0], [2.62, 4.7, 38.09], [3.67, 6.8, 37.21], [1.05, 4.18, 35.36], [2.1, 6.27, 34.46], [2.63, 4.69, 32.62], [3.68, 6.79, 31.7], [4.21, 5.23, 29.87], [2.07, 6.25, 28.89], [8.36, 3.13, 40.59], [9.41, 5.22, 40.0], [9.94, 3.66, 38.09], [0.52, 5.75, 37.21], [8.38, 3.13, 35.36], [9.43, 5.22, 34.46], [9.95, 3.65, 32.63], [0.54, 5.72, 31.77], [1.03, 4.16, 29.93], [9.37, 5.26, 28.96], [3.13, 8.36, 40.59], [4.18, 10.46, 40.0], [4.71, 8.89, 38.09], [5.76, 0.51, 37.21], [3.15, 8.36, 35.36], [4.19, 10.46, 34.46], [4.71, 8.89, 32.62], [5.76, 0.53, 31.71], [6.28, 9.4, 29.95], [4.22, 10.45, 28.92], [10.46, 7.32, 40.59], [1.04, 9.41, 40.0], [1.57, 7.84, 38.09], [2.62, 9.94, 37.21], [0.0, 7.32, 35.36], [1.05, 9.41, 34.46], [1.6, 7.83, 32.63], [2.63, 9.94, 31.71], [3.18, 8.35, 29.9], [1.03, 9.44, 29.1], [7.32, 6.27, 40.59], [8.37, 8.36, 40.0], [8.9, 6.8, 38.09], [9.95, 8.89, 37.21], [7.33, 6.27, 35.36], [8.38, 8.36, 34.46], [8.89, 6.79, 32.64], [9.95, 8.88, 31.81], [0.02, 7.27, 30.03], [8.46, 8.31, 29.08]], "largest_force_eV_per_A": 0.067}, "notes_on_the_results": {"known_limit": "Against measurements of liquid metals on crystals with a gap, this method's works of separation did worse than predicting no change. They are those of ideal, clean faces, and can be many times the measured ones, above all on diamond, SiC and nitrides. ", "warnings": ["Bi₄Ge₃O₁₂'s bare levels, and so the dipole, are those of its partly filled plane, and may be far from a real surface's. So may the line-up, where the crystals hardly bond.", "The joined cell has rearranged, moving an atom of O in Bi₄Ge₃O₁₂ by 1.5 Å, and another search could end elsewhere.", "Alone, the slab of Bi₄Ge₃O₁₂ has rearranged, moving an atom of O by 1.4 Å. Its bare levels are that slab's, and the work is measured against it."]}, "run_times": ["structure search with the learned potential PET-MAD and D3 (233 atoms): 791 s on 16 vCPUs (AMD EPYC).", "r²SCAN+rVV10 potentials and edges of a bulk crystal in our DFT code (38 atoms): 28 s on 16 vCPUs (AMD EPYC).", "HSE06 band edges of a bulk crystal in our DFT code (38 atoms): 45 s on 60 vCPUs (AMD EPYC).", "r²SCAN+rVV10 relaxation of a slab in our DFT code, 3 runs (100 to 233 atoms): 175 to 1,016 s each on 16 vCPUs (Intel Xeon).", "r²SCAN+rVV10 single point of a slab in our DFT code (233 atoms): 461 s on 60 vCPUs (Intel Xeon).", "r²SCAN+rVV10 single point of a slab in our DFT code, 2 runs (100 to 133 atoms): 128 to 365 s each on 16 vCPUs (Intel Xeon)."]}